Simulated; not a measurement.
{"series": "On the (111) face of a bixbyite oxide, a metal atom takes 3 Cl and then 1 CH₃CN", "what_changes": "the compound", "about": "These values are gathered from the members' own records, and the series may have further members that aren't given here. A pair of members is compared in the methods that have both. The methods disagree on it if two put it in opposite orders, each by more than any stated margin, and it's otherwise too close to tell if one is within that margin. Signs are counted likewise. A percentage is null where the mean size is within the margin. Agreement between methods doesn't show that they're right.", "quantities": [{"quantity": "the energy to take up the last ligand, in eV", "methods_and_checks": ["A model of a step in thermal atomic layer etching. Materials and reagents are varied systematically, so this pair needn't be a known or workable etch. Each value is the energy of its equation's right side less the left, so a large positive one is a very unfavourable step. What isn't in square brackets is a gas. Each gas is the one written molecule, though some would condense or form dimers, as those of Al and Ga do strongly. Plane-wave PAW DFT, with no zero-point terms. Learned potentials proposed the structures, r²SCAN+rVV10 converged them, and any other method is a single point on those. RPBE has no dispersion term, so can put a state that dispersion binds, as it does a large adsorbed molecule, far too high. This sort of step hasn't been checked against measurements on surfaces. With two or more ligands on the atom, one search alone can miss a far lower form. "], "members": [{"member": "In₂O₃", "note": "[In with 3 Cl, 3 H] + CH₃CN → [In with 3 Cl and 1 CH₃CN, 3 H]. With 3 Cl, 3 of the surface's own O have changed site. That state's energy includes this, on which the methods can differ much. With 3 Cl, a ligand is mainly bonded to a neighbouring In atom. With 3 Cl and 1 CH₃CN, 1 Cl lies under the surface, and no way there was calculated. So that state's energy isn't that of binding on top. With 3 Cl and 1 CH₃CN, 2 of the surface's own O have changed site. That state's energy includes this, on which the methods can differ much. By a learned potential, the surface with 3 Cl on its In atom and 3 H on its O atoms is metastable by about 1.0 eV.", "r²SCAN+rVV10": -0.57, "HSE06-D3(BJ)": -0.56, "rev-vdW-DF2": -0.56, "ωB97M-V": -0.66}, {"member": "Y₂O₃", "note": "[Y with 3 Cl, 3 H] + CH₃CN → [Y with 3 Cl and 1 CH₃CN, 3 H]. With 3 Cl, 3 of the surface's own O have changed site. That state's energy includes this, on which the methods can differ much. With 3 Cl and 1 CH₃CN, 1 Cl lies under the surface, and no way there was calculated. So that state's energy isn't that of binding on top. With 3 Cl and 1 CH₃CN, 2 of the surface's own O have changed site. That state's energy includes this, on which the methods can differ much. By a learned potential, the surface with 3 Cl and 1 CH₃CN on its Y atom and 3 H on its O atoms is metastable by about 1.0 eV.", "r²SCAN+rVV10": -0.14, "HSE06-D3(BJ)": -0.1, "rev-vdW-DF2": -0.15, "ωB97M-V": -0.28}]}, {"quantity": "the energy for the atom to leave with its ligands, in eV", "methods_and_checks": ["A model of a step in thermal atomic layer etching. Materials and reagents are varied systematically, so this pair needn't be a known or workable etch. Each value is the energy of its equation's right side less the left, so a large positive one is a very unfavourable step. What isn't in square brackets is a gas. Each gas is the one written molecule, though some would condense or form dimers, as those of Al and Ga do strongly. Plane-wave PAW DFT, with no zero-point terms. Learned potentials proposed the structures, r²SCAN+rVV10 converged them, and any other method is a single point on those. RPBE has no dispersion term, so can put a state that dispersion binds, as it does a large adsorbed molecule, far too high. This sort of step hasn't been checked against measurements on surfaces. With two or more ligands on the atom, one search alone can miss a far lower form. "], "members": [{"member": "In₂O₃", "note": "[In with 3 Cl and 1 CH₃CN, 3 H] → [vacancy, 3 H] + InCl₃(CH₃CN). With 3 Cl and 1 CH₃CN, 1 Cl lies under the surface, and no way there was calculated. So that state's energy isn't that of binding on top. With 3 Cl and 1 CH₃CN, 2 of the surface's own O have changed site. That state's energy includes this, on which the methods can differ much. By a learned potential, the surface with 3 Cl and 1 CH₃CN on its In atom and 3 H on its O atoms is metastable by about 0.8 eV.", "r²SCAN+rVV10": 3.54, "HSE06-D3(BJ)": 3.38, "rev-vdW-DF2": 2.78, "ωB97M-V": 3.66}, {"member": "Y₂O₃", "note": "[Y with 3 Cl and 1 CH₃CN, 3 H] → [vacancy, 3 H] + YCl₃(CH₃CN). With 3 Cl and 1 CH₃CN, 1 Cl lies under the surface, and no way there was calculated. So that state's energy isn't that of binding on top. With 3 Cl and 1 CH₃CN, 2 of the surface's own O have changed site. That state's energy includes this, on which the methods can differ much. By a learned potential, the surface with 3 Cl and 1 CH₃CN on its Y atom and 3 H on its O atoms is metastable by about 1.0 eV.", "r²SCAN+rVV10": 6.61, "HSE06-D3(BJ)": 6.71, "rev-vdW-DF2": 5.91, "RPBE": 3.64, "ωB97M-V": 7.03}]}, {"quantity": "the energy of the whole removal from this site, in eV", "methods_and_checks": ["A model of a step in thermal atomic layer etching. Materials and reagents are varied systematically, so this pair needn't be a known or workable etch. Each value is the energy of its equation's right side less the left, so a large positive one is a very unfavourable step. What isn't in square brackets is a gas. Each gas is the one written molecule, though some would condense or form dimers, as those of Al and Ga do strongly. Plane-wave PAW DFT, with no zero-point terms. Learned potentials proposed the structures, r²SCAN+rVV10 converged them, and any other method is a single point on those. RPBE has no dispersion term, so can put a state that dispersion binds, as it does a large adsorbed molecule, far too high. This sort of step hasn't been checked against measurements on surfaces. With two or more ligands on the atom, one search alone can miss a far lower form. "], "members": [{"member": "In₂O₃", "note": "[surface] + 3 HCl + CH₃CN → [vacancy, 3 H] + InCl₃(CH₃CN).", "r²SCAN+rVV10": -2.28, "HSE06-D3(BJ)": -2.37, "rev-vdW-DF2": -2.09, "RPBE": -2.15, "ωB97M-V": -2.27}, {"member": "Y₂O₃", "note": "[surface] + 3 HCl + CH₃CN → [vacancy, 3 H] + YCl₃(CH₃CN).", "r²SCAN+rVV10": -1.57, "HSE06-D3(BJ)": -1.52, "rev-vdW-DF2": -1.39, "RPBE": -1.78, "ωB97M-V": -1.41}], "agreement": {"margin": 0.03, "all methods but RPBE": {"on_each_member's_sign": {"agree": 2, "disagree": 0}, "on_each_pair's_order": {"agree": 1, "disagree": 0}}, "all methods": {"on_each_member's_sign": {"agree": 2, "disagree": 0}, "on_each_pair's_order": {"agree": 1, "disagree": 0}}, "HSE06-D3(BJ) against r²SCAN+rVV10": {"on_each_member's_sign": {"agree": 2, "disagree": 0}, "on_each_pair's_order": {"agree": 1, "disagree": 0}, "mean_difference": -0.02, "mean_absolute_difference_as_percent_of_the_mean_size": 3.6, "mean_absolute_difference_in_changes_between_members_as_percent_of_their_mean_size": 19.7}, "rev-vdW-DF2 against r²SCAN+rVV10": {"on_each_member's_sign": {"agree": 2, "disagree": 0}, "on_each_pair's_order": {"agree": 1, "disagree": 0}, "mean_difference": 0.185, "mean_absolute_difference_as_percent_of_the_mean_size": 9.6, "mean_absolute_difference_in_changes_between_members_as_percent_of_their_mean_size": 1.4}, "ωB97M-V against r²SCAN+rVV10": {"on_each_member's_sign": {"agree": 2, "disagree": 0}, "on_each_pair's_order": {"agree": 1, "disagree": 0}, "mean_difference": 0.085, "mean_absolute_difference_as_percent_of_the_mean_size": 4.4, "mean_absolute_difference_in_changes_between_members_as_percent_of_their_mean_size": 21.1}, "RPBE against r²SCAN+rVV10": {"on_each_member's_sign": {"agree": 2, "disagree": 0}, "on_each_pair's_order": {"agree": 1, "disagree": 0}, "mean_difference": -0.04, "mean_absolute_difference_as_percent_of_the_mean_size": 8.8, "mean_absolute_difference_in_changes_between_members_as_percent_of_their_mean_size": 47.9}}}, {"quantity": "the energy of the whole removal from the bulk crystal, in eV", "methods_and_checks": ["A model of a step in thermal atomic layer etching. Materials and reagents are varied systematically, so this pair needn't be a known or workable etch. Each value is the energy of its equation's right side less the left, so a large positive one is a very unfavourable step. What isn't in square brackets is a gas. Each gas is the one written molecule, though some would condense or form dimers, as those of Al and Ga do strongly. Plane-wave PAW DFT, with no zero-point terms. Learned potentials proposed the structures, r²SCAN+rVV10 converged them, and any other method is a single point on those. RPBE has no dispersion term, so can put a state that dispersion binds, as it does a large adsorbed molecule, far too high. This sort of step hasn't been checked against measurements on surfaces. With two or more ligands on the atom, one search alone can miss a far lower form. "], "members": [{"member": "In₂O₃", "note": "[In's share of the crystal] + 3 HCl + CH₃CN → InCl₃(CH₃CN) + 1.5 H₂O.", "r²SCAN+rVV10": -1.04, "HSE06-D3(BJ)": -1.23, "rev-vdW-DF2": -1.17, "RPBE": -1.84, "ωB97M-V": -1.09}, {"member": "Y₂O₃", "note": "[Y's share of the crystal] + 3 HCl + CH₃CN → YCl₃(CH₃CN) + 1.5 H₂O.", "r²SCAN+rVV10": -0.16, "HSE06-D3(BJ)": -0.12, "rev-vdW-DF2": -0.15, "RPBE": -0.9, "ωB97M-V": -0.04}], "agreement": {"margin": 0.03, "all methods but RPBE": {"on_each_member's_sign": {"agree": 2, "disagree": 0}, "on_each_pair's_order": {"agree": 1, "disagree": 0}}, "all methods": {"on_each_member's_sign": {"agree": 2, "disagree": 0}, "on_each_pair's_order": {"agree": 1, "disagree": 0}}, "HSE06-D3(BJ) against r²SCAN+rVV10": {"on_each_member's_sign": {"agree": 2, "disagree": 0}, "on_each_pair's_order": {"agree": 1, "disagree": 0}, "mean_difference": -0.075, "mean_absolute_difference_as_percent_of_the_mean_size": 19.2, "mean_absolute_difference_in_changes_between_members_as_percent_of_their_mean_size": 26.1}, "rev-vdW-DF2 against r²SCAN+rVV10": {"on_each_member's_sign": {"agree": 2, "disagree": 0}, "on_each_pair's_order": {"agree": 1, "disagree": 0}, "mean_difference": -0.06, "mean_absolute_difference_as_percent_of_the_mean_size": 11.7, "mean_absolute_difference_in_changes_between_members_as_percent_of_their_mean_size": 15.9}, "ωB97M-V against r²SCAN+rVV10": {"on_each_member's_sign": {"agree": 2, "disagree": 0}, "on_each_pair's_order": {"agree": 1, "disagree": 0}, "mean_difference": 0.035, "mean_absolute_difference_as_percent_of_the_mean_size": 14.2, "mean_absolute_difference_in_changes_between_members_as_percent_of_their_mean_size": 19.3}, "RPBE against r²SCAN+rVV10": {"on_each_member's_sign": {"agree": 2, "disagree": 0}, "on_each_pair's_order": {"agree": 1, "disagree": 0}, "mean_difference": -0.77, "mean_absolute_difference_as_percent_of_the_mean_size": 128.3, "mean_absolute_difference_in_changes_between_members_as_percent_of_their_mean_size": 6.8}}}]}